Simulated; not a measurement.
{"formula": "RaPt2S4", "space_group": "P2_1/m", "property": "orbital make-up of the electronic states", "method": {"name": "r²SCAN, with Löwdin's projections of the states", "program": "our DFT code", "known_error": "In our tests on 61 crystals, our DFT code and VASP agreed within 0.05 eV on a centre and 1 point on a share nine times in ten, but another choice of orbitals often changes a share by 10 to 60% of itself, and typically moves a centre by 0.1 eV, or by 0.3 for an early metal's d and 0.7 for a metal's p."}, "notes": ["Our DFT code projects the states on free atoms' orbitals, made orthogonal by Löwdin's method, and our own script averages over energy, so counts and shares are approximate.", "A shell's centre is the mean energy of the middle 80% of its filled states, over all its element's atoms, and its marks are the means around their 10% and 90% points. Its count includes its share of the bonds, so a formally empty shell has one too.", "Energies are from the valence-band top, and states are counted down to −12 eV, or −17 for S 3p. A shell may have gaps between its marks, so its centre is a mean and needn't be a level. Weight in a distant band can pull a mark far out, and the centre too.", "The shares of the highest filled and the lowest empty state are means over any states that are degenerate with them. Those within 0.3 eV can differ, since a flatter band nearby can outweigh that state.", "The rest of the states lies in shells that aren't named, such as most elements' outer s, or in no orbital, as between the atoms. Most metals' empty p shells aren't projected on, so their neighbours' counts and shares take in part of that weight.", "The empty d shell of Ra is projected on for the shares, and not for the counts.", "The d shell of Ra is wide enough to take in part of the neighbours' states, so its weight in the filled states can be too high.", "These states are calculated without spin–orbit coupling, which would split Pt 5d.", "The remaining notes are on the crystal's structure and ground state.", "Nearly all the compounds of Ra from which the hull is built are copies of like elements' compounds, so a missing competing phase is likelier than usual.", "The gap in r²SCAN is typically 20 to 30% too narrow, by our tests."], "structure": {"cell": {"a": 6.939, "b": 6.956, "c": 7.227, "beta": 110.5}, "sites": [["Ra", "2e", 0.2737, 0.25, 0.4901], ["Pt", "2a", 0, 0, 0], ["Pt", "2e", 0.5086, 0.25, 0.0057], ["S", "2e", 0.0123, 0.25, 0.7901], ["S", "2e", 0.7829, 0.25, 0.5098], ["S", "4f", 0.3599, 0.4974, 0.1267]], "relaxed_in": "r²SCAN", "starting_structure": "a guess, made by putting other elements into another crystal's structure, with its cell estimated from like compounds, by learned potentials and a fit to DFT's volumes"}, "values": {"filled_shells": {"Pt 5d": {"electrons_per_atom": 8.7, "centre_eV": -2.71, "lower_mark_eV": -5.8, "upper_mark_eV": -0.8}, "S 3p": {"electrons_per_atom": 4.6, "centre_eV": -3.53, "lower_mark_eV": -6.8, "upper_mark_eV": -0.7}}, "shares_within_0.3_eV_of_the_valence_band_top_percent": {"S 3p": 56, "Pt 5d": 37, "Ra 6d": 2, "the rest": 5}, "shares_within_0.3_eV_of_the_conduction_band_bottom_percent": {"S 3p": 40, "Pt 5d": 30, "Ra 6d": 8, "the rest": 22}, "shares_of_the_highest_filled_state_percent": {"S 3p": 60, "Pt 5d": 34, "Ra 6d": 2, "the rest": 3}, "shares_of_the_lowest_empty_state_percent": {"S 3p": 43, "Pt 5d": 29, "Ra 6d": 6, "the rest": 22}}, "ground_state": {"method": "r²SCAN", "program": "our DFT code", "energy_above_hull_meV_per_atom": 0, "magnetic_order": "none"}, "run_times": {"this_property": ["Our DFT code, r²SCAN single point with density of states, 2 runs (14 atoms, 4×4×4 k-mesh, 576-point k-mesh for the density of states): 23 to 63 s each on 16 vCPUs.", "Of these, the runs added for the analysis of the shells (methods run: r²SCAN) used 17 vCPU-minutes.", "Of these, the runs added for the analysis of the band edges (methods run: r²SCAN) used 6.1 vCPU-minutes.", "A calculation may also rest on runs that weren't added for it."]}}